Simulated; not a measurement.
{"material": "Pnma Sb₂Se₃(101) on P6₃/mmc YSF(10-10)", "family": "junctions of semiconductors and insulators", "design": {"substrate": "YSF", "film": "Sb2Se3", "fit": 1}, "method": "One abrupt interface between two stoichiometric slabs in vacuum, at 0 K, with the film strained to the substrate. Indices are on the axes of each space group's standard setting. Each crystal was relaxed beforehand in r²SCAN+rVV10 in VASP. The learned potential PET-MAD ranked its faces and endings, and with D3 chose the arrangement, and but for magnetic metals and some other magnets set the film's thinning and inner displacements and each slab's far face, which DFT holds as they are. r²SCAN+rVV10 in our DFT code (PAW, 480 eV, dipole correction) relaxed up to 6 Å on each side of the interface, and the same atoms of each slab alone, for up to three pairs of endings. The values are those of the pair with the highest work of separation less the cost of its two cuts, which is the potential's less what the bare slabs gain in DFT. Band edges are those of the unstrained bulk crystals in HSE06, plus any spin–orbit shift from r²SCAN in VASP, lined up by the atoms' potentials in each slab's middle, and followed to the interface along any field there.", "check_against_measurements": {"summary": "The valence offsets were compared with published measurements on 103 pairs, whatever face was measured, and the conduction offsets on 40, many of them derived from measured gaps. They were 0.91 and 0.93 eV off (root mean square). Half of the valence offsets were within 0.38 eV, but 19 missed by over 1 eV, and the worst by 3.9 eV. Sorted afterwards, those with a face that is said to be made neutral by a partly filled plane, or with a warning of a field, did no better than predicting no change, and those with a gap of over 6 eV were about 1.2 eV off. The work and the dipole are unchecked. About a fifth of the library was added after this comparison: most of its magnets, ordered alloys and semimetals, every crystal of over 24 atoms, and those with Pr, Nd or a noble gas.", "properties": {"valence offset": {"bar": "missed, with a mean error in a change of 0.92 eV, against a bar of 0.35 and 1.76 for predicting no change", "least_change_taken_as_resolved": "0.95 eV"}, "conduction offset": {"bar": "missed, with a mean error in a change of 0.70 eV, against a bar of 0.35 and 1.42 for predicting no change", "least_change_taken_as_resolved": "0.95 eV"}}}, "warnings": ["Nothing tests how far the two crystals would react in time, or whether this interface could be grown. Other faces, endings or oxygen contents can give very different values."], "substrate": {"formula": "YSF", "space_group": "P6_3/mmc", "lattice_lengths_A": [4.027, 4.027, 16.708], "face": "(10-10)", "cells_in_the_ending": 1, "outer_planes_before_relaxing": "F, YS₂ at 1.2 Å, Y₂F₂ at 2.3 Å", "on_the_relaxed_bare_face": "each element's outermost atom lies at a depth of 0.0 Å for F, 0.6 Å for S and 0.9 Å for Y", "hse06_gap_eV": 3.53, "r2scan_rvv10_gap_without_spin_orbit_coupling_eV": 2.94, "spin_orbit_coupling_included": true, "bare_ionisation_energy_eV": 6.97, "bare_electron_affinity_eV": 3.44}, "film": {"formula": "Sb2Se3", "space_group": "Pnma", "lattice_lengths_A": [11.993, 3.991, 11.636], "face": "(101)", "cells_in_the_ending": 1, "outer_planes_before_relaxing": "Se, Se at 1.4 Å, Sb at 1.8 Å, SbSe at 2.2 Å", "on_the_relaxed_bare_face": "each element's outermost atom lies at a depth of 0.0 Å for Se and 1.7 Å for Sb", "note": "The lattice lengths are the unstrained crystal's, and the bare levels the strained film's.", "hse06_gap_eV": 1.34, "r2scan_rvv10_gap_without_spin_orbit_coupling_eV": 1.12, "spin_orbit_coupling_included": true, "bare_ionisation_energy_eV": 5.9, "bare_electron_affinity_eV": 4.55}, "fit": "1 cell of Sb₂Se₃(101) on 1 of YSF(10-10), with [010] along [1-210], in 67.3 Å² and 132 atoms; the film is strained by +0.9% and +0.0% in the plane and +0.0% along its normal", "values": {"valence_offset_eV": 1.14, "conduction_offset_eV": -1.05, "work_of_separation_J_per_m2": 0.47, "shortest_distance_across_A": 2.72, "interface_dipole_eV": 0.06, "alignment": "straddling (type I), with the lower conduction edge in Sb₂Se₃ and the higher valence edge in Sb₂Se₃"}, "standard_errors": {}, "definitions": {"valence_offset_eV": "The film's valence edge less the substrate's.", "conduction_offset_eV": "The film's conduction edge less the substrate's.", "work_of_separation_J_per_m2": "The energy to part the interface into two relaxed slabs, with the film still strained.", "shortest_distance_across_A": "The shortest distance between an atom of the substrate and one of the film.", "interface_dipole_eV": "How far joining raises the film's levels against the substrate's, from where a common vacuum level puts them."}, "search": ["the learned potential PET-MAD, with D3's dispersion, relaxed 32 placings, and has a work of separation of 0.50 J/m² for this one", "YSF ends, before relaxing and in one cell of its face, in F, YS₂ at 1.2 Å, Y₂F₂ at 2.3 Å", "Sb₂Se₃ ends, before relaxing and in one cell of its face, in Se, Se at 1.4 Å, Sb at 1.8 Å, SbSe at 2.2 Å"], "other_endings": [], "bonding": "shortest distance across 2.72 Å (Sb–S, the film's atom first); contacts within 1.17 times their covalent radii and 0.7 Å of both atoms' shortest: Sb–S 1.5 per nm² at 2.72 Å, Se–Y 3.0 per nm² at 2.87–3.01 Å", "structure": {"cell_A": [[4.027, 0.0, 0.0], [0.0, 16.708, 0.0], [0.0, 0.0, 60.48]], "symbols": "F Y S S Y Y F F Y S S F Y S S F Y Y F F Y S S F Y S S F Y Y F F Y S S F Y S S F Y Y F F Y S S F Y S S F Y Y F F Y S S F Y S S F Y Y F F Y S S F Se Se Sb Se Sb Sb Se Sb Se Se Se Se Sb Se Sb Sb Se Sb Se Se Se Se Sb Se Sb Sb Se Sb Se Se Se Se Sb Se Sb Sb Se Sb Se Se Se Se Sb Se Sb Sb Se Sb Se Se Se Se Sb Se Sb Sb Se Sb Se Se", "substrate_atoms": 72, "positions_from_the_learned_potential_A": [[2.01, 4.37, 6.69], [4.02, 4.14, 7.6], [0.0, 1.47, 7.24], [0.0, 6.97, 7.55], [2.01, 0.69, 8.77], [2.02, 8.2, 8.75], [2.01, 12.56, 8.8], [2.02, 3.25, 8.95], [4.03, 12.71, 9.93], [0.0, 15.52, 9.67], [0.0, 9.87, 9.77], [0.0, 4.55, 9.76], [2.01, 4.19, 11.05], [2.01, 1.5, 11.32], [2.01, 6.93, 11.09], [2.02, 13.08, 11.14], [0.0, 16.64, 12.18], [0.0, 8.44, 12.16], [0.0, 12.2, 12.14], [4.03, 4.12, 12.12], [2.01, 12.53, 13.36], [2.01, 15.27, 13.36], [2.01, 9.8, 13.36], [2.01, 4.18, 13.36], [0.0, 4.18, 14.52], [0.0, 1.44, 14.52], [0.0, 6.91, 14.52], [0.0, 12.53, 14.52], [2.01, 0.0, 15.68], [2.01, 8.35, 15.68], [2.01, 12.53, 15.68], [2.01, 4.18, 15.68], [4.03, 12.53, 16.85], [4.03, 15.27, 16.85], [4.03, 9.8, 16.85], [4.03, 4.18, 16.85], [2.01, 4.18, 18.01], [2.01, 1.44, 18.01], [2.01, 6.91, 18.01], [2.01, 12.53, 18.01], [0.0, 0.0, 19.17], [0.0, 8.35, 19.17], [0.0, 12.53, 19.17], [0.0, 4.18, 19.17], [2.01, 12.53, 20.33], [2.01, 15.27, 20.33], [2.01, 9.8, 20.33], [2.01, 4.18, 20.33], [0.0, 4.18, 21.49], [0.0, 1.44, 21.49], [0.0, 6.91, 21.49], [0.0, 12.53, 21.49], [2.05, 0.05, 22.69], [2.0, 8.33, 22.65], [2.0, 12.52, 22.72], [2.02, 3.79, 22.72], [4.0, 12.56, 23.8], [0.06, 15.32, 23.87], [4.0, 9.86, 23.63], [0.0, 4.74, 23.69], [2.06, 4.32, 24.91], [2.18, 1.49, 25.08], [1.89, 7.1, 25.06], [1.95, 12.88, 25.07], [0.2, 0.03, 26.22], [3.91, 8.81, 26.13], [3.95, 11.72, 25.97], [0.07, 4.01, 25.97], [1.93, 12.34, 27.22], [2.25, 15.13, 27.17], [1.89, 9.74, 27.64], [3.95, 12.62, 28.25], [1.33, 2.33, 53.79], [3.34, 5.46, 52.58], [3.35, 2.84, 52.15], [3.34, 8.98, 52.14], [1.32, 10.66, 51.68], [1.33, 6.22, 50.77], [3.34, 13.13, 50.73], [1.32, 15.24, 50.13], [1.33, 3.85, 49.76], [3.34, 0.34, 49.41], [1.32, 10.3, 49.09], [3.34, 6.86, 48.58], [3.33, 12.16, 48.34], [1.32, 14.27, 47.73], [3.34, 4.41, 47.71], [3.34, 16.61, 46.76], [1.32, 1.67, 46.59], [1.33, 7.71, 46.25], [1.33, 5.06, 45.87], [1.32, 10.92, 45.66], [3.34, 7.84, 44.47], [3.34, 13.69, 44.26], [3.34, 11.04, 43.88], [3.34, 0.37, 43.54], [1.33, 2.14, 43.37], [1.32, 14.35, 42.42], [3.34, 4.47, 42.4], [1.33, 6.61, 41.8], [1.33, 11.93, 41.51], [3.34, 8.43, 41.05], [1.33, 1.72, 40.73], [3.34, 14.94, 40.28], [3.34, 3.53, 39.98], [1.32, 5.67, 39.38], [3.34, 12.51, 39.36], [3.34, 8.01, 38.41], [1.32, 9.77, 38.24], [1.33, 15.82, 37.9], [1.33, 13.17, 37.52], [1.32, 2.31, 37.31], [3.34, 15.94, 36.12], [3.34, 5.08, 35.9], [3.34, 2.43, 35.53], [3.34, 8.47, 35.19], [1.33, 10.24, 35.02], [1.32, 5.75, 34.07], [3.09, 12.66, 33.96], [0.98, 14.93, 33.23], [1.42, 3.25, 33.32], [2.99, 16.7, 32.52], [1.11, 9.79, 32.35], [3.46, 6.08, 31.9], [3.1, 11.59, 31.64], [0.92, 13.78, 30.88], [3.48, 3.58, 31.16], [2.65, 15.92, 29.72], [0.63, 0.96, 29.06], [1.61, 6.85, 29.56], [1.5, 4.21, 29.36], [3.63, 6.53, 27.84]], "relaxed_positions_A": [[2.01, 4.37, 6.69], [4.02, 4.14, 7.6], [0.0, 1.47, 7.24], [0.0, 6.97, 7.55], [2.01, 0.69, 8.77], [2.02, 8.2, 8.75], [2.01, 12.56, 8.8], [2.02, 3.25, 8.95], [4.03, 12.71, 9.93], [0.0, 15.52, 9.67], [0.0, 9.87, 9.77], [0.0, 4.55, 9.76], [2.01, 4.19, 11.05], [2.01, 1.5, 11.32], [2.01, 6.93, 11.09], [2.02, 13.08, 11.14], [0.0, 16.64, 12.18], [0.0, 8.44, 12.16], [0.0, 12.2, 12.14], [4.03, 4.12, 12.12], [2.01, 12.53, 13.36], [2.01, 15.27, 13.36], [2.01, 9.8, 13.36], [2.01, 4.18, 13.36], [0.0, 4.18, 14.52], [0.0, 1.44, 14.52], [0.0, 6.91, 14.52], [0.0, 12.53, 14.52], [2.01, 0.0, 15.68], [2.01, 8.35, 15.68], [2.01, 12.53, 15.68], [2.01, 4.18, 15.68], [4.03, 12.53, 16.85], [4.03, 15.27, 16.85], [4.03, 9.8, 16.85], [4.03, 4.18, 16.85], [2.01, 4.18, 18.01], [2.01, 1.44, 18.01], [2.01, 6.91, 18.01], [2.01, 12.53, 18.01], [0.0, 0.0, 19.17], [0.0, 8.35, 19.17], [0.0, 12.53, 19.17], [0.0, 4.18, 19.17], [2.01, 12.53, 20.33], [2.01, 15.27, 20.33], [2.01, 9.8, 20.33], [2.01, 4.18, 20.33], [0.0, 4.18, 21.49], [0.0, 1.44, 21.49], [0.0, 6.91, 21.49], [0.0, 12.53, 21.49], [2.05, 0.05, 22.7], [1.99, 8.33, 22.66], [2.0, 12.53, 22.71], [2.02, 3.81, 22.72], [4.0, 12.57, 23.79], [0.06, 15.32, 23.87], [4.0, 9.86, 23.61], [0.0, 4.73, 23.68], [2.07, 4.32, 24.91], [2.19, 1.49, 25.08], [1.88, 7.12, 25.05], [1.94, 12.86, 25.06], [0.22, 0.03, 26.23], [3.9, 8.85, 26.13], [3.95, 11.71, 25.95], [0.08, 4.02, 25.95], [1.94, 12.36, 27.21], [2.26, 15.13, 27.16], [1.88, 9.75, 27.67], [3.96, 12.61, 28.23], [1.33, 2.27, 53.8], [3.34, 5.4, 52.59], [3.35, 2.78, 52.16], [3.34, 8.93, 52.14], [1.32, 10.61, 51.69], [1.33, 6.16, 50.78], [3.34, 13.07, 50.73], [1.32, 15.18, 50.13], [1.33, 3.79, 49.76], [3.34, 0.28, 49.42], [1.32, 10.24, 49.09], [3.34, 6.8, 48.58], [3.33, 12.1, 48.35], [1.32, 14.22, 47.73], [3.34, 4.35, 47.72], [3.34, 16.55, 46.77], [1.32, 1.61, 46.6], [1.33, 7.66, 46.25], [1.33, 5.01, 45.88], [1.32, 10.86, 45.67], [3.34, 7.79, 44.47], [3.34, 13.63, 44.26], [3.34, 10.98, 43.89], [3.34, 0.31, 43.55], [1.32, 2.08, 43.37], [1.32, 14.3, 42.43], [3.34, 4.42, 42.4], [1.33, 6.55, 41.81], [1.33, 11.87, 41.51], [3.34, 8.37, 41.06], [1.33, 1.66, 40.74], [3.34, 14.88, 40.28], [3.34, 3.48, 39.98], [1.32, 5.61, 39.38], [3.34, 12.45, 39.36], [3.34, 7.95, 38.42], [1.32, 9.71, 38.24], [1.33, 15.76, 37.9], [1.33, 13.11, 37.53], [1.32, 2.26, 37.32], [3.34, 15.89, 36.12], [3.34, 5.03, 35.91], [3.34, 2.37, 35.54], [3.34, 8.41, 35.2], [1.32, 10.19, 35.02], [1.32, 5.69, 34.08], [3.07, 12.66, 33.93], [0.99, 14.89, 33.23], [1.42, 3.21, 33.31], [2.98, 16.68, 32.5], [1.11, 9.76, 32.35], [3.44, 6.06, 31.91], [3.12, 11.56, 31.62], [0.93, 13.77, 30.87], [3.47, 3.57, 31.15], [2.66, 15.92, 29.74], [0.66, 0.96, 29.06], [1.58, 6.85, 29.54], [1.48, 4.22, 29.34], [3.6, 6.54, 27.81]], "largest_force_eV_per_A": 0.073}, "run_times": ["structure search with the learned potential PET-MAD and D3 (132 atoms): 431 s on 16 vCPUs (AMD EPYC).", "r²SCAN+rVV10 potentials and edges of a bulk crystal in our DFT code, 2 runs (12 to 20 atoms): 7 to 27 s each on 16 vCPUs (AMD EPYC).", "HSE06 band edges of a bulk crystal in our DFT code, 2 runs (12 to 20 atoms): 9 to 43 s each on 16 vCPUs (AMD EPYC).", "r²SCAN+rVV10 relaxation of a slab in our DFT code, 3 runs (60 to 132 atoms): 94 to 393 s each on 16 vCPUs (Intel Xeon).", "r²SCAN+rVV10 single point of a slab in our DFT code, 3 runs (60 to 132 atoms): 52 to 316 s each on 16 vCPUs (Intel Xeon)."]}